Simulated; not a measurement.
{"reaction": "SnCl4 + Si2H6 → Sn(SiH3)Cl3 + SiH3Cl", "what": "Silylation in the gas: Cl on Sn changes places with SiH3 on the Si of Si2H6.", "about": "One reaction of two uncharged molecules in the gas. The first is a precursor for atomic layer or chemical vapour deposition, a fragment of one or the product of its earlier exchanges, and the other a co-reactant, etchant, by-product or radical that it may meet. Such reactions run where doses overlap, and are only analogues of those on a surface. The reaction was listed by rule, so the same pair may react faster in another way, and its molecules may never have been made. Each is taken as a monomer, though some, such as BH3 and many of Al's, dimerise. Formulas show which atoms are joined, and no multiple bonds.", "method": {"program": "PySCF 2.15.1, in Gaussian basis sets with density fitting. Elements beyond Kr have scalar-relativistic core potentials, and lighter ones no relativity.", "search": "The learned potential OrbMol-v2 searched each molecule's shapes, conformers and spins. It sought the path from random guesses with the bonds half made, and by drawing the free molecules together, and followed each saddle down on both sides. Isomers of one complex are taken to interconvert freely.", "structures": "The lowest few forms of each molecule and the lowest path's saddles were relaxed in ωB97X-D3(BJ), in def2-TZVP with def2-SVP on C and H. So were that path's intermediates, and the reactants' complex and the deepest one where the potential binds them by over 34 kJ/mol, in one whole spin. That functional also gave the harmonic vibrations (by finite differences), the dipoles, the Mayer bond orders and the Hirshfeld charges, whose free atoms are spherical, spin-restricted Hartree–Fock ones.", "energies": "Single points on those structures in def2-TZVPD, with no counterpoise correction. ωB97M-V is the main method, and each molecule has the spin that is lowest in it. Open shells are unrestricted, and so is a singlet saddle, pair's complex or molecule with a partly filled d shell, where ωB97X-D3(BJ) finds that lower. Those states were tested for stability only in that functional, from which the others start. The d⁰ molecules of Cr, Ru and Os were tested too, unless a doubt says otherwise, but are taken as open shells only where all four functionals prefer that by 8 kJ/mol or more, since exact exchange favours it. Other singlet molecules are restricted and untested. r²SCAN has no exact exchange, and usually puts barriers too low. Spin–orbit coupling is left out, but for the levels of free O, OH and halogen atoms, which are from separate first-order PBE0 runs in our DFT code.", "CCSD(T)": "On restricted Hartree–Fock orbitals with a frozen core, in def2-TZVPP, plus MP2's change on going to def2-QZVPP. It isn't extrapolated to a complete basis. Transition metals' outer s and p shells, and the d shells of Ga to Br and In to I, are correlated in these valence bases with no counterpoise correction, which overbinds their saddles and complexes (by up to 26 kJ/mol, or 39%, in a few tests in MP2).", "thermal_terms": "Ideal gases at 1 bar, of rigid rotors with unscaled harmonic vibrations, each in one conformer. The entropy of modes under about 100 cm⁻¹ is damped by Grimme's formula. All the methods share these terms.", "rates": "Transition-state theory from the free reactants over each saddle, with Eckart's tunnelling. That is in series with their meeting, as hard spheres 5 Å across, and with the products' parting, by detailed balance with such a meeting (or for a single product, with its falling apart at kT/h). They're forward rates, in the limit of high pressure, with any complex in a steady state. An error of 10 kJ/mol changes one eightfold at 300 °C. The shared entropies' error can be tenfold too, and isn't in the spread."}, "known_errors": ["Against measurements on small molecules, ωB97M-V missed three of our five marks. Its reaction enthalpies are off by 7 kJ/mol on average (8%) in 27 cases with no transition metal, which passed, and by 20 (24%) in 14 with one, which missed. Its 16 rates of abstraction are off threefold on average, which passed. Its 12 other rates are off twentyfold, and their changes between like cases by 106%, which missed. The worst are its only two of transition metals: Ti(NMe2)4 with NH3 is ten million times too slow, for no known reason, and Fe(CO)4 with H2, which changes spin, 20,000 times too fast. Its 20 activation energies are off by 7 kJ/mol (42%), which missed. In that order CCSD(T), which lacks that Ti case, is off by 6%, 16%, elevenfold, eightfold and 21%. Four more cases have no calculated rate. Nearly all the rates are of silanes and germanes, and none is of Mo, W, Ru, Rh or Ir, nor of an exchange between centres, a silylation, an addition to an oxo or a transfer of O.", "In 47 random cases with a rate, most of them small, a separate search from other random starts gave one over ten times higher in 1 (2%), by 300,000 times, and over ten times lower in 2.", "DFT refines only the potential's lowest saddle for a stage, unless that fails. "], "molecules": {"SnCl4": {"spin": "singlet", "reacting_bonds": ["Sn–Cl 2.28 Å, order 1.04"], "charges_e": ["Sn +0.56"], "dipole_D": 0.02, "symmetry_number": 12}, "Si2H6": {"spin": "singlet", "reacting_bonds": ["Si–Si 2.33 Å, order 0.95"], "charges_e": ["Si +0.20"], "dipole_D": 0.0, "symmetry_number": 6}, "Sn(SiH3)Cl3": {"spin": "singlet", "reacting_bonds": ["Sn–Si 2.53 Å, order 0.89"], "charges_e": ["Sn +0.44"], "dipole_D": 3.99, "symmetry_number": 3}, "SiH3Cl": {"spin": "singlet", "reacting_bonds": ["Si–Cl 2.05 Å, order 1.13"], "charges_e": ["Si +0.34"], "dipole_D": 1.34, "symmetry_number": 3}}, "reaction_enthalpy_at_298_K_kJ_mol": {"ωB97M-V": -60.3, "PW6B95-D3(BJ)": -57.7, "PBE0-D3(BJ)": -55.0, "r²SCAN-D4": -54.4, "CCSD(T)": -54.1, "range": "6.2 kJ/mol, 11% of their mean size", "signs": "agree"}, "of_which_zero_point_kJ_mol": 2.4, "reaction_entropy_at_298_K_J_mol_K": 16.3, "ωB97M-V_reaction_free_energy_at_1_bar_kJ_mol": {"100 °C": -65.9, "200 °C": -66.7, "300 °C": -67.3, "400 °C": -67.8}, "paths": [{"whole_spin": "singlet", "tries": 216, "path": "The lowest found. A lower one may exist.", "stages": [{"saddle_between": "the reactants' complex and the products' complex, by descents in DFT", "imaginary_mode_cm-1": "262i", "enthalpy_over_the_free_reactants_at_298_K_kJ_mol": {"ωB97M-V": 167.2, "PW6B95-D3(BJ)": 150.2, "PBE0-D3(BJ)": 150.3, "r²SCAN-D4": 153.1, "CCSD(T)": 178.5, "range": "28.3 kJ/mol, 18% of their mean size", "signs": "agree"}, "of_which_zero_point_kJ_mol": 7.0, "entropy_at_298_K_J_mol_K": -158.8, "parting": ["Sn–Cl 2.54 Å, order 0.56", "Si–Si 2.53 Å, order 0.57"], "forming": ["Sn–Si 2.72 Å, order 0.50", "Si–Cl 2.46 Å, order 0.53"], "other_bonds_between_the_two": ["Sn–Si 2.91 Å, order 0.29"], "charge_on_the_first_reactants_atoms_e": -0.2, "structure_Å": "Sn 0.00 0.00 0.00; Cl -1.24 -1.83 -1.24; Cl 1.18 0.57 -1.88; Cl 1.40 0.96 1.62; Cl -1.86 1.33 0.17; Si -0.35 -1.80 2.01; H 0.69 -1.77 3.05; H -0.97 -3.14 1.85; H -1.46 -0.84 2.24; Si 0.67 -2.84 -0.06; H 1.59 -2.13 -0.97; H 0.10 -4.13 -0.49; H 1.52 -3.19 1.12"}]}], "rates": {"°C": [100, 200, 300, 400], "log10_rate_constant_cm3_per_molecule_and_s": {"ωB97M-V": [-38.1, -33.0, -29.7, -27.3], "PW6B95-D3(BJ)": [-35.7, -31.1, -28.1, -26.0], "PBE0-D3(BJ)": [-35.8, -31.2, -28.1, -26.0], "r²SCAN-D4": [-36.2, -31.5, -28.4, -26.2], "CCSD(T)": [-39.7, -34.3, -30.7, -28.2], "range": [4.0, 3.2, 2.6, 2.2]}, "ωB97M-V_log10_chance_per_collision": [-28.6, -23.6, -20.3, -17.9], "ωB97M-V_limited_at_300_°C_by": "a saddle", "ωB97M-V_tunnelling_factor_at_the_highest_saddle": [1.0, 1.0, 1.0, 1.0]}, "run_times": ["search over shapes, conformers and spins, with the learned potential OrbMol-v2, 4 runs (5 to 8 atoms): 12 to 22 s each on 4 vCPUs (AMD EPYC, Intel Xeon).", "ωB97X-D3(BJ) relaxations and vibrations, and single points in four functionals, in PySCF, 2 runs (5 to 8 atoms): 148 to 309 s each on 8 vCPUs (AMD EPYC, Intel Xeon).", "ωB97X-D3(BJ) relaxations and vibrations, and single points in four functionals, in PySCF, 2 runs (5 to 8 atoms): 37 to 60 s each on 4 vCPUs (AMD EPYC).", "search for a reaction's path, with the learned potential OrbMol-v2, 2 runs (13 atoms): 307 to 706 s each on 16 vCPUs (AMD EPYC).", "ωB97X-D3(BJ) saddle search and vibrations, and single points in four functionals, in PySCF (13 atoms): 2,825 s on 8 vCPUs (AMD EPYC).", "CCSD(T) in a triple-zeta basis, and MP2 in that and a quadruple-zeta one, in PySCF (13 atoms): 2,510 s on 32 vCPUs (AMD EPYC).", "CCSD(T) in a triple-zeta basis, and MP2 in that and a quadruple-zeta one, in PySCF, 2 runs (5 to 8 atoms): 290 to 597 s each on 8 vCPUs (AMD EPYC, Intel Xeon).", "CCSD(T) in a triple-zeta basis, and MP2 in that and a quadruple-zeta one, in PySCF, 2 runs (5 to 8 atoms): 24 to 59 s each on 4 vCPUs (AMD EPYC)."]}